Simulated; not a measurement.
{"formula": "EuZr4(PO4)6", "space_group": "R-3", "property": "orbital make-up of the electronic states", "method": {"name": "r²SCAN, with Löwdin's projections of the states", "program": "our DFT code", "known_error": "In our tests on 61 crystals, our DFT code and VASP agreed within 0.05 eV on a centre and 1 point on a share nine times in ten, but another choice of orbitals often changes a share by 10 to 60% of itself, and typically moves a centre by 0.1 eV, or by 0.3 for an early metal's d and 0.7 for a metal's p."}, "notes": ["Our DFT code projects the states on free atoms' orbitals, made orthogonal by Löwdin's method, and our own script averages over energy, so counts and shares are approximate.", "A shell's centre is the mean energy of the middle 80% of its filled states, over all its element's atoms, and its marks are the means around their 10% and 90% points. Its count includes its share of the bonds, so a formally empty shell has one too.", "What a shell has below the lowest energy that is counted, as in the 2s bands of N, O and F, is left out, so its count can be short.", "Energies are from the valence-band top, and states are counted down to −12 eV. A shell may have gaps between its marks, so its centre is a mean and needn't be a level. Weight in a distant band can pull a mark far out, and the centre too.", "The shares of the highest filled and the lowest empty state are means over any states that are degenerate with them. Those within 0.3 eV can differ, since a flatter band nearby can outweigh that state.", "The rest of the states lies in shells that aren't named, such as most elements' outer s, or in no orbital, as between the atoms. Most metals' empty p shells aren't projected on, so their neighbours' counts and shares take in part of that weight.", "The d shell of Eu is wide enough to take in part of the neighbours' states, so its weight in the filled states can be too high.", "These states are calculated without spin–orbit coupling, which would split Eu 4f.", "The remaining notes are on the crystal's structure and ground state.", "r²SCAN can make the volume of a compound of divalent Eu 5% too small.", "r²SCAN puts europium's filled 4f states too high, so the real gap may be much wider than r²SCAN's.", "r²SCAN can choose the wrong magnetic order, or give one to a crystal that really has none."], "caution": "The crystal's structure or ground state is in some doubt; see the notes after the results.", "structure": {"cell": {"a": 8.743, "c": 23.416}, "sites": [["Eu", "3a", 0, 0, 0], ["Zr", "6c", 0, 0, 0.1493], ["Zr", "6c", 0, 0, 0.3561], ["P", "18f", 0.0082, 0.2904, 0.7476], ["O", "18f", 0.0029, 0.8083, 0.1971], ["O", "18f", -0.0027, 0.8175, 0.9122], ["O", "18f", 0.0573, 0.2203, 0.4031], ["O", "18f", 0.065, 0.2186, 0.6973]], "relaxed_in": "r²SCAN", "starting_structure": "a guess, made by putting other elements into another crystal's structure, and relaxing or resizing it with learned potentials"}, "values": {"filled_shells": {"Eu 5d": {"electrons_per_atom": 0.6, "centre_eV": -7.02, "lower_mark_eV": -9.9, "upper_mark_eV": -4.8}, "Eu 4f": {"electrons_per_atom": 7.0, "centre_eV": -0.06, "lower_mark_eV": -0.1, "upper_mark_eV": 0.0}, "Zr 4d": {"electrons_per_atom": 1.6, "centre_eV": -7.61, "lower_mark_eV": -10.5, "upper_mark_eV": -5.0}, "P 3p": {"electrons_per_atom": 1.0, "centre_eV": -8.96, "lower_mark_eV": -9.9, "upper_mark_eV": -6.4}, "O 2p": {"electrons_per_atom": 4.9, "centre_eV": -6.56, "lower_mark_eV": -9.8, "upper_mark_eV": -4.4}}, "shares_within_0.3_eV_of_the_valence_band_top_percent": {"Eu 4f": 99}, "shares_within_0.3_eV_of_the_conduction_band_bottom_percent": {"Zr 4d": 76, "O 2p": 9, "P 3p": 4, "Eu 5d": 2, "Eu 4f": 1, "the rest": 8}, "shares_of_the_highest_filled_state_percent": {"Eu 4f": 98, "O 2p": 1}, "shares_of_the_lowest_empty_state_percent": {"Zr 4d": 68, "Eu 5d": 8, "O 2p": 8, "P 3p": 3, "the rest": 12}, "other_spins_edge_below_the_valence_band_top_eV": 4.07, "other_spins_edge_above_the_conduction_band_bottom_eV": 0.09, "top_and_bottom_have_opposite_spins": false}, "ground_state": {"method": "r²SCAN", "program": "our DFT code", "energy_above_hull_meV_per_atom": 0, "magnetic_order": "ferromagnetic", "kind_of_order_is_decided_in_this_method": false}, "notes_on_the_results": {"notes": ["The remaining notes are on the crystal's structure and ground state.", "The magnetic order is undecided, since the lowest states are too close to rank with confidence. The spins lie 8.7 Å or more apart and hardly couple, so they would be paramagnetic at all but the lowest temperatures."]}, "run_times": {"this_property": ["Our DFT code, r²SCAN single point with density of states (35 atoms, 4×4×4 k-mesh, 8×8×8 k-mesh for the density of states, spin-polarised): 3.6 min on 16 vCPUs (Intel Xeon)."]}}